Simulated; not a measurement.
{"series": "Adsorption of F on GaN(10-10)", "what_changes": "how the surface is ended", "about": "These values are gathered from the members' own records, and the series may have further members that aren't given here. A pair of members is compared in the methods that have both. The methods disagree on it if two put it in opposite orders, each by more than any stated margin, and it's otherwise too close to tell if one is within that margin. Signs are counted likewise. A percentage is null where the mean size is within the margin. Agreement between methods doesn't show that they're right.", "quantities": [{"quantity": "adsorption energy, in eV", "methods_and_checks": ["Plane-wave PAW DFT, with one adsorbate in a periodic slab's cell. A learned potential proposed the poses, r²SCAN+rVV10 relaxed the best, and the other functionals took its lowest structure, which they relaxed again on metals and left as it was elsewhere, so another form may be lower in them. Each value is for the lowest structure found in which the adsorbate stays whole, counted from the clean slab and the free adsorbate, and is negative for binding. A member that reacted in every start, or in effect in its lowest structure, is missing. Reactions weren't searched for and no barrier was calculated, so a member with no remark on a lower product may be only metastable too. Members can also differ in their cell, as each one's coverage shows, and unlike surfaces in their slab's thickness and in how fully they're ended."], "members": [{"member": "bare GaN(10-10)", "note": "1.0 per nm²; F bonded to the surface's Ga at 1.76 Å; its class is unchecked against measurements", "r²SCAN+rVV10": -3.96, "rev-vdW-DF2": -3.88, "RPBE-D3": -3.65, "HSE06-D3": -3.74, "ωB97M-V": -3.75}, {"member": "GaN(10-10), with one F on each top Ga and one H on each top N", "note": "1.0 per nm²; F bonded to the surface's Ga at 1.79 Å, hydrogen-bonded; on a denser k-mesh than usual; this state may have a partly filled band, so its energy may depend more than usual on the coverage; its class is unchecked against measurements; its own record has a doubt", "r²SCAN+rVV10": -1.58, "rev-vdW-DF2": -1.86, "RPBE-D3": -1.44}, {"member": "GaN(10-10), with one NH₂ on each top Ga and one H on each top N", "note": "1.0 per nm²; hydrogen-bonded; the search also met a lower product of a reaction, at -2.60 eV in r²SCAN+rVV10; its class is unchecked against measurements", "r²SCAN+rVV10": -2.47, "rev-vdW-DF2": -2.71, "RPBE-D3": -2.45, "HSE06-D3": -2.13, "ωB97M-V": -1.95}, {"member": "GaN(10-10), with one OH on each top Ga and one H on each top N", "note": "1.0 per nm²; F bonded to the surface's Ga at 1.83 Å, with 1 Ga–N bond of the slab opened; its class is unchecked against measurements", "r²SCAN+rVV10": -1.99, "rev-vdW-DF2": -2.05, "RPBE-D3": -1.67, "HSE06-D3": -1.52, "ωB97M-V": -1.6}], "agreement": {"margin": 0.05, "all methods": {"on_each_member's_sign": {"agree": 4, "disagree": 0}, "on_each_pair's_order": {"agree": 6, "disagree": 0}}, "rev-vdW-DF2 against r²SCAN+rVV10": {"on_each_member's_sign": {"agree": 4, "disagree": 0}, "on_each_pair's_order": {"agree": 6, "disagree": 0}, "mean_difference": -0.125, "mean_absolute_difference_as_percent_of_the_mean_size": 6.6, "mean_absolute_difference_in_changes_between_members_as_percent_of_their_mean_size": 16.5}, "RPBE-D3 against r²SCAN+rVV10": {"on_each_member's_sign": {"agree": 4, "disagree": 0}, "on_each_pair's_order": {"agree": 6, "disagree": 0}, "mean_difference": 0.198, "mean_absolute_difference_as_percent_of_the_mean_size": 7.9, "mean_absolute_difference_in_changes_between_members_as_percent_of_their_mean_size": 14.0}, "HSE06-D3 against r²SCAN+rVV10": {"on_each_member's_sign": {"agree": 3, "disagree": 0}, "on_each_pair's_order": {"agree": 3, "disagree": 0}, "mean_difference": 0.343, "mean_absolute_difference_as_percent_of_the_mean_size": 12.2, "mean_absolute_difference_in_changes_between_members_as_percent_of_their_mean_size": 12.7}, "ωB97M-V against r²SCAN+rVV10": {"on_each_member's_sign": {"agree": 3, "disagree": 0}, "on_each_pair's_order": {"agree": 3, "disagree": 0}, "mean_difference": 0.373, "mean_absolute_difference_as_percent_of_the_mean_size": 13.3, "mean_absolute_difference_in_changes_between_members_as_percent_of_their_mean_size": 15.7}}}]}